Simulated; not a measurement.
{"series": "The size of Cr on a site of Al in crystals with a gap, at the charge 0", "what_changes": "the host", "about": "These values are gathered from the members' own records, and the series may have further members that aren't given here. A pair of members is compared in the methods that have both. The methods disagree on it if two put it in opposite orders, each by more than any stated margin, and it's otherwise too close to tell if one is within that margin. Signs are counted likewise. A percentage is null where the mean size is within the margin. Agreement between methods doesn't show that they're right.", "quantities": [{"quantity": "the relaxation volume, in Å³", "methods_and_checks": ["Plane-wave PAW DFT, from supercells' stresses, with each method on its own lattice. Against measurements, and as a share of their mean size, HSE06 missed the volumes of 12 dopants in Si, Ge, GaAs and diamond by 20% on average, the pressure shifts of 16 levels in Si, Ge, GaAs and InP by 19%, and the traceless dipoles of 6 defects in Si and diamond by 26%, with every clear sign right. Most of those levels' shifts are largely the band's own. No other host was checked, and so no oxide or nitride."], "members": [{"member": "rhombohedral LaAlO3", "HSE06": 4.4, "DD-r²SCAN": 4.6, "r²SCAN": 4.4}, {"member": "wurtzite AlN", "HSE06": 2.8, "DD-r²SCAN": 2.9, "r²SCAN": 2.7}, {"member": "zinc-blende AlAs", "HSE06": 1.4, "DD-r²SCAN": 1.4, "r²SCAN": 0.7}, {"member": "α-Al2O3", "HSE06": 3.1, "DD-r²SCAN": 3.3, "r²SCAN": 3.2}], "agreement": {"margin": 0.7, "all methods": {"on_each_member's_sign": {"agree": 3, "disagree": 0, "too_close_to_tell": 1}, "on_each_pair's_order": {"agree": 5, "disagree": 0, "too_close_to_tell": 1}}, "DD-r²SCAN against HSE06": {"on_each_member's_sign": {"agree": 4, "disagree": 0}, "on_each_pair's_order": {"agree": 5, "disagree": 0, "too_close_to_tell": 1}, "mean_difference": 0.125, "mean_absolute_difference_as_percent_of_the_mean_size": 4.3, "mean_absolute_difference_in_changes_between_members_as_percent_of_their_mean_size": 7.5}, "r²SCAN against HSE06": {"on_each_member's_sign": {"agree": 3, "disagree": 0, "too_close_to_tell": 1}, "on_each_pair's_order": {"agree": 5, "disagree": 0, "too_close_to_tell": 1}, "mean_difference": -0.175, "mean_absolute_difference_as_percent_of_the_mean_size": 7.7, "mean_absolute_difference_in_changes_between_members_as_percent_of_their_mean_size": 26.9}}}]}